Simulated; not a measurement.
{"material": "Pm-3m TiTc(100) on I-4 ZnIn₂Te₄(100)", "family": "metals on semiconductors and insulators", "design": {"substrate": "ZnIn2Te4", "film": "TiTc", "fit": 1}, "method": "One abrupt interface between two stoichiometric slabs in vacuum, at 0 K, with the film strained to the substrate. Indices are on the axes of each space group's standard setting. Each crystal was relaxed beforehand in r²SCAN+rVV10 in VASP. The learned potential PET-MAD ranked its faces and endings, and with D3 chose the arrangement, and but for magnetic metals and some other magnets set the film's thinning and inner displacements and each slab's far face, which DFT holds as they are. r²SCAN+rVV10 in our DFT code (PAW, 480 eV, dipole correction) relaxed up to 6 Å on each side of the interface, and the same atoms of each slab alone, for up to three pairs of endings. The values are those of the pair with the highest work of separation less the cost of its two cuts, which is the potential's less what the bare slabs gain in DFT. Band edges are those of the unstrained bulk crystals in HSE06, plus any spin–orbit shift from r²SCAN in VASP, lined up by the atoms' potentials in each slab's middle, and followed to the interface along any field there.", "check_against_measurements": {"summary": "The barriers were compared with published measurements on 249 pairs, whatever face was measured and with a pair's two barriers related by its measured gap, and were 0.45 eV off for electrons and 0.53 for holes (root mean square), with the largest misses on wide gaps. Their differences between two substrates under one metal beat predicting none, though for electrons only narrowly without the gaps of over 5 eV, but those between two metals on one substrate didn't: they were 0.44 eV off against 0.38, though 70% of those measured at 0.2 eV or more had the right sign. The works were compared with those of 62 pairs, mostly from liquid drops on ceramics or glass and then raised by 28% (the median by which the solid metals' calculated surface energies exceed their liquids' measured surface tensions), and were 0.76 J/m² too high on average, most of all on nitrides, SiC and diamond, and their differences were worse than predicting none (1.04 against 0.54 J/m²). The dipole is unchecked. Where two metals' barriers were calculated to differ by 0.65 eV or more, the measured difference was typically a third of that, so a ranking of metals is the calculation's, and may not hold in real contacts. The 25 electron barriers that were calculated at 0.6 eV or less, with 1.5 eV or more for holes, were 0.5 eV too low on average. About a fifth of the library was added after this comparison: most of its magnets, ordered alloys and semimetals, every crystal of over 24 atoms, and those with Pr, Nd or a noble gas. Eleven electron barriers with those metals, seven of them Cr's, were then 0.77 eV off, or 0.43 without Cr on BN, which was 2.2 eV too low. Three more were stopped unfinished.", "properties": {"electron barrier": {"bar": "missed, with an error in a change of substrate of 0.63 eV, against a bar of 0.40 and 1.31 for predicting no change", "least_change_taken_as_resolved": "0.65 eV"}, "hole barrier": {"bar": "missed, with an error in a change of substrate of 0.80 eV, against a bar of 0.40 and 1.71 for predicting no change", "least_change_taken_as_resolved": "0.8 eV"}}, "failed": {"a barrier's change between two metals on one substrate": "an error of 0.44 eV, against a bar of 0.40 and 0.38 for predicting no change", "work of separation": "an error in a change of 1.04 J/m², against a bar of 0.45 and 0.54 for predicting no change"}}, "known_limit": "Against measurements of liquid metals on crystals with a gap, this method's works of separation did worse than predicting no change. They are those of ideal, clean faces, and can be many times the measured ones, above all on diamond, SiC and nitrides. Our DFT code often warns that a k-mesh, which is shifted off Γ, lacks the crystal's symmetry. For 107 bulk crystals with that warning, the HSE06 gaps were within 0.1 eV of VASP's. Its effect on the slabs is untested.", "warnings": ["Nothing tests how far the two crystals would react in time, or whether this interface could be grown. Other faces, endings or oxygen contents can give very different values."], "caution": "Some of these results are doubtful; see the notes after them.", "substrate": {"formula": "ZnIn2Te4", "space_group": "I-4", "lattice_lengths_A": [6.153, 6.153, 12.383], "face": "(100)", "cells_in_the_ending": 1, "outer_planes_before_relaxing": "Te₂, ZnIn₂ at 1.8 Å (the cut goes through a plane of Te₃, and leaves it partly filled, with Te₂)", "on_the_relaxed_bare_face": "each element's outermost atom lies at a depth of 0.0 Å for Te, 1.5 Å for In and 2.2 Å for Zn", "hse06_gap_eV": 1.45, "r2scan_rvv10_gap_without_spin_orbit_coupling_eV": 1.36, "spin_orbit_coupling_included": true, "bare_ionisation_energy_eV": 5.77, "bare_electron_affinity_eV": 4.32}, "film": {"formula": "TiTc", "space_group": "Pm-3m", "lattice_lengths_A": [3.088, 3.088, 3.088], "face": "(100)", "cells_in_the_ending": 1, "outer_planes_before_relaxing": "Tc, Ti at 1.5 Å", "on_the_relaxed_bare_face": "each element's outermost atom lies at a depth of 0.0 Å for Tc and 1.5 Å for Ti", "note": "The lattice lengths are the unstrained crystal's, and the bare levels the strained film's.", "bare_work_function_eV": 4.18}, "fit": "8 cells of TiTc(100) on 1 of ZnIn₂Te₄(100), with [010] along [010], in 76.2 Å² and 120 atoms; the film is strained by +0.2% and −0.4% in the plane and +0.2% along its normal", "values": {"electron_barrier_eV": 1.33, "hole_barrier_eV": 0.12, "work_of_separation_J_per_m2": 2.46, "shortest_distance_across_A": 2.58, "interface_dipole_eV": -1.47}, "standard_errors": {}, "definitions": {"electron_barrier_eV": "The substrate's conduction edge less the Fermi level.", "hole_barrier_eV": "The Fermi level less the substrate's valence edge.", "work_of_separation_J_per_m2": "The energy to part the interface into two relaxed slabs, with the film still strained.", "shortest_distance_across_A": "The shortest distance between an atom of the substrate and one of the film.", "interface_dipole_eV": "How far joining raises the film's levels against the substrate's, from where a common vacuum level puts them."}, "search": ["the learned potential PET-MAD, with D3's dispersion, relaxed 32 placings of 2 pairs of endings, and has a work of separation of 2.46 J/m² for this one", "ZnIn₂Te₄ ends, before relaxing and in one cell of its face, in Te₂, ZnIn₂ at 1.8 Å (the cut goes through a plane of Te₃, and leaves it partly filled, with Te₂)", "TiTc ends, before relaxing and in one cell of its face, in Tc, Ti at 1.5 Å"], "other_endings": ["in the same DFT with TiTc ending in Ti, Tc at 1.5 Å, which ranks 1.29 J/m² behind: electron barrier 0.57 eV, hole barrier 0.88 eV, dipole −1.53 eV and work of separation 1.51 J/m², with a bare work function of 3.36 eV for TiTc and Ti–Zn nearest across (its joined cell's furthest atom, of In, moved 1.19 Å)"], "bonding": "shortest distance across 2.58 Å (Tc–Zn, the film's atom first); contacts within 1.17 times their covalent radii and 0.7 Å of both atoms' shortest: Tc–Zn 5.2 per nm² at 2.58–2.64 Å, Tc–Te 18.4 per nm² at 2.67–3.17 Å, Tc–In 10.5 per nm² at 2.75–2.92 Å, Ti–Zn 1.3 per nm² at 2.95 Å, Ti–Te 3.9 per nm² at 2.99–3.18 Å, Ti–In 2.6 per nm² at 3.00–3.35 Å", "structure": {"cell_A": [[6.153, 0.0, 0.0], [0.0, 12.383, 0.0], [0.0, 0.0, 50.4]], "symbols": "Te Te Zn In In Te Te Te Te Zn In In Te Te Te Te Zn In In Te Te Te Te Zn In In Te Te Te Te Zn In In Te Te Te Te Zn In In Te Te Te Te Zn In In Te Te Te Te Zn In In Te Te Ti Tc Ti Tc Ti Tc Ti Tc Ti Tc Ti Tc Ti Tc Ti Tc Ti Tc Ti Tc Ti Tc Ti Tc Ti Tc Ti Tc Ti Tc Ti Tc Ti Tc Ti Tc Ti Tc Ti Tc Ti Tc Ti Tc Ti Tc Ti Tc Ti Tc Ti Tc Ti Tc Ti Tc Ti Tc Ti Tc Ti Tc Ti Tc", "substrate_atoms": 56, "positions_from_the_learned_potential_A": [[4.68, 10.9, 7.32], [1.63, 7.57, 7.39], [2.68, 6.66, 9.48], [3.5, 11.87, 9.53], [0.04, 9.18, 8.89], [1.45, 4.57, 10.47], [4.84, 1.67, 10.6], [4.49, 7.92, 10.83], [1.48, 10.67, 10.92], [0.0, 0.03, 12.26], [6.14, 6.19, 12.26], [3.06, 3.11, 12.26], [4.52, 10.75, 13.56], [1.77, 7.83, 13.7], [1.31, 1.64, 13.88], [4.71, 4.55, 14.02], [3.08, 6.19, 15.33], [3.08, 12.38, 15.33], [6.15, 9.29, 15.33], [1.45, 4.55, 16.64], [4.84, 1.64, 16.78], [4.39, 7.83, 16.96], [1.63, 10.75, 17.09], [6.15, 12.38, 18.41], [6.15, 6.19, 18.41], [3.08, 3.1, 18.41], [4.52, 10.75, 19.72], [1.77, 7.83, 19.85], [1.31, 1.64, 20.03], [4.71, 4.55, 20.17], [3.08, 6.19, 21.48], [3.08, 12.38, 21.48], [6.15, 9.29, 21.48], [1.45, 4.55, 22.79], [4.84, 1.64, 22.93], [4.39, 7.83, 23.11], [1.63, 10.75, 23.25], [6.15, 12.38, 24.56], [6.15, 6.19, 24.56], [3.08, 3.1, 24.56], [4.52, 10.75, 25.87], [1.77, 7.83, 26.01], [1.31, 1.64, 26.19], [4.71, 4.55, 26.32], [3.38, 6.44, 27.62], [2.5, 11.86, 27.61], [0.37, 9.82, 27.66], [1.38, 4.91, 28.46], [4.64, 0.95, 28.64], [4.65, 8.09, 29.43], [1.51, 9.73, 30.93], [4.6, 0.45, 31.12], [1.12, 6.68, 30.66], [1.57, 3.74, 30.95], [1.49, 0.59, 31.0], [4.6, 3.77, 31.0], [1.51, 0.54, 43.08], [3.05, 11.37, 41.79], [1.51, 0.54, 40.16], [3.05, 11.37, 38.66], [1.51, 0.53, 37.11], [3.05, 11.37, 35.54], [1.52, 0.5, 34.02], [3.05, 11.29, 32.52], [1.51, 9.82, 43.08], [3.05, 8.28, 41.79], [1.51, 9.83, 40.16], [3.05, 8.28, 38.66], [1.51, 9.83, 37.09], [3.02, 8.29, 35.53], [1.51, 9.79, 33.97], [3.28, 8.07, 32.21], [1.51, 6.73, 43.08], [3.05, 5.18, 41.79], [1.51, 6.73, 40.16], [3.05, 5.18, 38.66], [1.51, 6.74, 37.12], [3.03, 5.19, 35.58], [1.47, 6.78, 34.05], [3.15, 5.58, 32.51], [1.51, 3.63, 43.08], [3.05, 2.09, 41.79], [1.51, 3.64, 40.16], [3.05, 2.09, 38.66], [1.51, 3.63, 37.11], [3.05, 2.08, 35.55], [1.53, 3.64, 34.01], [3.09, 2.11, 32.55], [4.59, 0.54, 43.08], [6.13, 11.37, 41.79], [4.59, 0.54, 40.16], [6.12, 11.37, 38.66], [4.58, 0.54, 37.11], [6.13, 11.38, 35.55], [4.6, 0.55, 34.01], [6.13, 11.27, 32.53], [4.59, 9.82, 43.08], [6.13, 8.28, 41.79], [4.59, 9.83, 40.16], [6.12, 8.28, 38.66], [4.58, 9.83, 37.11], [6.12, 8.3, 35.54], [4.57, 9.84, 34.05], [5.68, 8.28, 32.31], [4.59, 6.73, 43.08], [6.13, 5.18, 41.79], [4.59, 6.73, 40.16], [6.12, 5.18, 38.66], [4.58, 6.74, 37.15], [6.14, 5.16, 35.61], [4.6, 6.73, 34.19], [6.06, 5.25, 32.71], [4.59, 3.63, 43.08], [6.13, 2.09, 41.79], [4.59, 3.64, 40.16], [6.12, 2.09, 38.66], [4.58, 3.63, 37.13], [6.13, 2.08, 35.57], [4.58, 3.66, 34.1], [6.11, 2.13, 32.56]], "relaxed_positions_A": [[4.68, 10.9, 7.32], [1.63, 7.57, 7.39], [2.68, 6.66, 9.48], [3.5, 11.87, 9.53], [0.04, 9.18, 8.89], [1.45, 4.57, 10.47], [4.84, 1.67, 10.6], [4.49, 7.92, 10.83], [1.48, 10.67, 10.92], [0.0, 0.03, 12.26], [6.14, 6.19, 12.26], [3.06, 3.11, 12.26], [4.52, 10.75, 13.56], [1.77, 7.83, 13.7], [1.31, 1.64, 13.88], [4.71, 4.55, 14.02], [3.08, 6.19, 15.33], [3.08, 12.38, 15.33], [6.15, 9.29, 15.33], [1.45, 4.55, 16.64], [4.84, 1.64, 16.78], [4.39, 7.83, 16.96], [1.63, 10.75, 17.09], [6.15, 12.38, 18.41], [6.15, 6.19, 18.41], [3.08, 3.1, 18.41], [4.52, 10.75, 19.72], [1.77, 7.83, 19.85], [1.31, 1.64, 20.03], [4.71, 4.55, 20.17], [3.08, 6.19, 21.48], [3.08, 12.38, 21.48], [6.15, 9.29, 21.48], [1.45, 4.55, 22.79], [4.84, 1.64, 22.93], [4.39, 7.83, 23.11], [1.63, 10.75, 23.25], [6.15, 12.38, 24.56], [6.15, 6.19, 24.56], [3.08, 3.1, 24.56], [4.52, 10.75, 25.87], [1.77, 7.83, 26.01], [1.31, 1.64, 26.19], [4.71, 4.55, 26.32], [3.4, 6.45, 27.64], [2.39, 11.77, 27.61], [0.3, 9.74, 27.67], [1.36, 4.98, 28.54], [4.69, 0.59, 28.66], [4.64, 8.13, 29.48], [1.5, 9.71, 31.04], [4.58, 0.46, 31.14], [1.33, 6.72, 30.76], [1.54, 3.78, 31.04], [1.5, 0.59, 31.04], [4.58, 3.78, 30.96], [1.5, 0.57, 43.12], [3.04, 11.41, 41.83], [1.5, 0.57, 40.2], [3.04, 11.41, 38.7], [1.5, 0.57, 37.13], [3.03, 11.4, 35.6], [1.51, 0.53, 34.05], [3.06, 11.31, 32.56], [1.5, 9.86, 43.12], [3.04, 8.31, 41.83], [1.5, 9.86, 40.2], [3.04, 8.31, 38.7], [1.5, 9.86, 37.14], [3.02, 8.31, 35.6], [1.5, 9.83, 34.02], [3.32, 8.15, 32.36], [1.5, 6.76, 43.12], [3.04, 5.22, 41.83], [1.5, 6.76, 40.2], [3.04, 5.22, 38.7], [1.5, 6.76, 37.16], [3.02, 5.22, 35.62], [1.47, 6.8, 34.1], [3.2, 5.5, 32.6], [1.5, 3.67, 43.12], [3.04, 2.12, 41.83], [1.5, 3.67, 40.2], [3.04, 2.12, 38.7], [1.5, 3.66, 37.14], [3.04, 2.12, 35.6], [1.5, 3.69, 34.03], [3.11, 2.11, 32.55], [4.58, 0.57, 43.12], [6.12, 11.41, 41.83], [4.58, 0.57, 40.2], [6.11, 11.41, 38.7], [4.58, 0.57, 37.13], [6.13, 11.4, 35.6], [4.58, 0.57, 34.09], [6.1, 11.31, 32.56], [4.58, 9.86, 43.12], [6.12, 8.31, 41.83], [4.58, 9.86, 40.2], [6.11, 8.31, 38.7], [4.57, 9.87, 37.15], [6.11, 8.32, 35.6], [4.57, 9.86, 34.13], [5.76, 8.23, 32.4], [4.58, 6.76, 43.12], [6.12, 5.22, 41.83], [4.58, 6.76, 40.2], [6.11, 5.22, 38.7], [4.57, 6.76, 37.19], [6.13, 5.21, 35.64], [4.57, 6.77, 34.24], [5.95, 5.36, 32.67], [4.58, 3.67, 43.12], [6.12, 2.12, 41.83], [4.58, 3.67, 40.2], [6.11, 2.12, 38.7], [4.57, 3.66, 37.16], [6.12, 2.11, 35.61], [4.57, 3.67, 34.14], [6.07, 2.13, 32.54]], "largest_force_eV_per_A": 0.056}, "notes_on_the_results": {"warnings": ["The slab of ZnIn₂Te₄ carries a field, by which its levels are put 0.19 eV higher at the interface than in its middle. The values are less sure for that.", "ZnIn₂Te₄'s bare levels, and so the dipole, are those of its partly filled plane, and may be far from a real surface's. So may the line-up, where the crystals hardly bond.", "The joined cell has rearranged, moving an atom of Te in ZnIn₂Te₄ by 1.9 Å, and another search could end elsewhere.", "The crystals have begun to react or mix, and the values include that. These atoms have lost at least half of their shortest bonds to their own crystal, and are bonded to the other: 1 Te of ZnIn₂Te₄ (from In to Tc)."]}, "run_times": ["structure search with the learned potential PET-MAD and D3 (120 atoms): 261 s on 16 vCPUs (AMD EPYC).", "r²SCAN+rVV10 potentials and edges of a bulk crystal in our DFT code (7 atoms): 10 s on 16 vCPUs (AMD EPYC).", "HSE06 band edges of a bulk crystal in our DFT code (7 atoms): 14 s on 16 vCPUs (AMD EPYC).", "r²SCAN+rVV10 relaxation of a slab in our DFT code, 5 runs (56 to 120 atoms): 76 to 1,258 s each on 16 vCPUs (AMD EPYC, Intel Xeon).", "r²SCAN+rVV10 single point of a slab in our DFT code, 2 runs (120 atoms): 171 to 250 s each on 60 vCPUs (AMD EPYC, Intel Xeon).", "r²SCAN+rVV10 single point of a slab in our DFT code, 3 runs (56 to 64 atoms): 32 to 137 s each on 16 vCPUs (AMD EPYC)."]}